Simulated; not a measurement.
{"formula": "InCmCl6", "space_group": "C2", "property": "effective masses", "method": {"name": "r²SCAN+rVV10 without spin–orbit coupling or phonons, as the bare bands' conductivity masses, averaged over each edge's carriers at 300 K", "program": "The DFT code and BoltzTraP2 26.3.1"}, "notes": ["The layers lie in the ab plane.", "A carrier's mass is the harmonic mean over directions.", "The distance to the next band is the least at one k-point, among the states within 0.1 eV of the edge.", "A density-of-states mass is that of one band with both spins which would hold as many carriers.", "The moments are held in their order, which a real crystal may have lost at 300 K. Another order, even of nearly the same energy, can halve or double a heavy mass.", "In reality an actinide's 5f bands are much changed by spin–orbit coupling and by correlation, which are left out, so the figures for any edge that is made of them are only a rough guide.", "The remaining notes are on the crystal's structure and ground state.", "Nearly all the compounds of Cm from which the hull is built are copies of like elements' compounds, so a missing competing phase is likelier than usual.", "The gap of a halide in r²SCAN+rVV10 is typically 25 to 35% too narrow, by our tests.", "With spin–orbit coupling a gap in r²SCAN+rVV10 is usually too narrow, so it needn't be nearer the real one than the gap without.", "r²SCAN+rVV10 can choose the wrong magnetic order, or give one to a crystal that really has none."], "caution": "Some of these results are doubtful; see the notes after them.", "values": {"electron_mass_mₑ": 1.5, "electron_masses_by_direction_mₑ": {"at 8° from [101]": 1.1, "along b": 1.5, "at 12° from [10−1]": 2.5}, "electron_mass_within_layers_mₑ": 1.5, "electron_density_of_states_mass_mₑ": 1.2, "effective_density_of_conduction_states_at_300_K_per_cm3": 3.2e+19, "conduction_bottom_at": "Γ", "distance_to_the_next_conduction_band_of_its_spin_eV": 0.14, "distance_to_the_conduction_bottom_of_the_other_spin_eV": 0.01, "hole_mass_mₑ": 3.0, "hole_masses_by_direction_mₑ": {"at 19° from the normal to the ab plane": 1.3, "along b": 7.7, "at 19° from a": 8.4}, "hole_mass_within_layers_mₑ": 6.3, "hole_density_of_states_mass_mₑ": 2.4, "effective_density_of_valence_states_at_300_K_per_cm3": 9.6e+19, "valence_top_at": "Γ", "distance_to_the_next_valence_band_of_its_spin_eV": 0.11, "distance_to_the_valence_top_of_the_other_spin_eV": 0.52}, "structure": {"cell": {"a": 6.726, "b": 11.645, "c": 6.295, "beta": 110.82}, "sites": [["In", "2a", 0, 0, 0], ["Cm", "2a", 0, 0.3317, 0], ["Cl", "4c", 0.228, 0.1555, 0.2536], ["Cl", "4c", 0.2288, 0.9968, 0.7577], ["Cl", "4c", 0.2419, 0.847, 0.2486]], "relaxed_in": "r²SCAN+rVV10", "starting_structure": "a guess, made by putting other elements into another crystal's structure, with its cell estimated from like compounds, by learned potentials and a fit to DFT's volumes"}, "ground_state": {"method": "r²SCAN+rVV10", "program": "dft", "energy_above_hull_meV_per_atom": 68, "magnetic_order": "ferromagnetic", "kind_of_order_is_decided_in_this_method": false}, "notes_on_the_results": {"notes": ["The remaining notes are on the crystal's structure and ground state.", "The magnetic order is undecided, since the lowest states are too close to rank with confidence.", "The gap depends on the order: in r²SCAN+rVV10 and on the same k-points, another state, with opposed spins and no net moment, has a gap that is 0.08 eV wider."], "on_the_method": {"known_error": "We have no test on magnets or on bands as narrow as its holes', whose masses depend strongly on the functional, and whose real carriers often hop as small polarons."}}, "run_times": {"this_property": ["r²SCAN+rVV10 single point with band energies, 5 runs (8 atoms, 192 k-points, spin-polarised): from 54 s (bands at 76 k-points) to 2.1 min (bands at 248 k-points) on 16 vCPUs (Intel Xeon), summing to 7.8 min.", "BoltzTraP2, band interpolation and Boltzmann transport (8 atoms, 10 bands, 404 irreducible k-points): 8 s on 4 vCPUs (AMD EPYC).", "Together these used 2.1 vCPU-hours."]}}